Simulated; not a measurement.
{"formula": "Y2WO3(SeO3)3", "space_group": "P-1", "property": "Bader charges", "method": {"name": "r²SCAN, with Bader's analysis of the density", "program": "our DFT code", "known_error": "In our tests on over 100 crystals, our DFT code's and VASP's mean charges of an element differed by 0.01 e in the median, and by about 0.3 e at most, in perchlorates, where our DFT code's match a calculation with all the electrons."}, "notes": ["Sites are numbered by element in the order of the structure's list, and are given only where an element's atoms differ by 0.05 e or more.", "A Bader charge is not an oxidation state: in a salt it's usually smaller, and in an alloy it also counts how the atoms share the space.", "Our own script averages the atoms' charges, and gives any maximum of the density on a bond between two like atoms of a non-metal or metalloid to those atoms.", "The values leave out spin–orbit coupling.", "The remaining notes are on the crystal's structure and ground state.", "In a wide-gap oxide of Ti, V, Nb, Ta, Mo or W, the gap in r²SCAN is typically 0 to 15% below the measured edge of absorption, by our tests."], "values": {"mean_charges_e": {"Y": 2.34, "W": 3.05, "Se": 2.11, "O": -1.17}, "charges_of_unlike_sites_e": {"O1": -1.22, "O2": -1.2, "O3": -1.23, "O4": -1.17, "O5": -1.18, "O6": -1.07, "O7": -1.21, "O8": -1.09, "O9": -1.21, "O10": -1.21, "O11": -1.16, "O12": -1.11}, "mean_basin_volumes_Å3": {"Y": 12.2, "W": 9.3, "Se": 13.2, "O": 13.6}}, "structure": {"cell": {"a": 6.518, "b": 7.101, "c": 10.737, "alpha": 84.99, "beta": 73.38, "gamma": 86.36}, "sites": [["Y", "2i", 0.2062, 0.1824, 0.1668], ["Y", "2i", 0.2681, 0.3615, 0.4918], ["W", "2i", 0.2765, 0.1043, 0.7929], ["Se", "2i", 0.2025, 0.6603, 0.2167], ["Se", "2i", 0.2105, 0.8588, 0.5071], ["Se", "2i", 0.3416, 0.6346, 0.8574], ["O", "2i", 0.0412, 0.1918, 0.3927], ["O", "2i", 0.0571, 0.8728, 0.1965], ["O", "2i", 0.0818, 0.6007, 0.3819], ["O", "2i", 0.1006, 0.4998, 0.1485], ["O", "2i", 0.1773, 0.8286, 0.8196], ["O", "2i", 0.2144, 0.1648, 0.9552], ["O", "2i", 0.2807, 0.0372, 0.5849], ["O", "2i", 0.3079, 0.3256, 0.7001], ["O", "2i", 0.3572, 0.6624, 0.5414], ["O", "2i", 0.4275, 0.3483, 0.2703], ["O", "2i", 0.4473, 0.7258, 0.9626], ["O", "2i", 0.452, 0.9778, 0.2328]], "relaxed_in": "r²SCAN", "starting_structure": "a guess, made by putting other elements into another crystal's structure, and relaxing or resizing it with learned potentials"}, "ground_state": {"method": "r²SCAN", "program": "our DFT code", "energy_above_hull_meV_per_atom": 0, "magnetic_order": "none"}, "run_times": {"this_property": ["Our DFT code, r²SCAN single point with Bader charges (36 atoms, 90 k-points): 30 s on 16 vCPUs (AMD EPYC)."]}}